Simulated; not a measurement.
{"formula": "BaTeF", "space_group": "C2/m", "property": "effective masses", "method": {"name": "r²SCAN+rVV10 without spin–orbit coupling or phonons, as the bare bands' conductivity masses, averaged over each edge's carriers at 300 K", "program": "The DFT code and BoltzTraP2 26.3.1", "known_error": "In our tests against HSE06 with spin–orbit coupling, r²SCAN's mean masses were 8% off for the electrons of 12 semiconductors and 13% off for the holes of nine, which were mostly too light."}, "notes": ["A carrier's mass is the harmonic mean over directions.", "The distance to the next band is the least at one k-point, among the states within 0.1 eV of the edge.", "Spin–orbit coupling on its heavy atoms can change the masses markedly.", "Coordinates of k are in the reciprocal axes of the conventional cell.", "The remaining notes are on the crystal's structure and ground state.", "The gap in r²SCAN+rVV10 is typically 20 to 30% too narrow, by our tests."], "values": {"electron_mass_mₑ": 2.6, "electron_masses_by_direction_mₑ": {"at 14° from the normal to the ab plane": 1.6, "along b": 3.2, "at 14° from a": 4.4}, "electron_density_of_states_mass_mₑ": 4.1, "effective_density_of_conduction_states_at_300_K_per_cm3": 2.1e+20, "conduction_bottom_at": "near k = (0.71, 0, −0.42)", "distance_to_the_next_conduction_band_eV": 2.22, "hole_mass_mₑ": 1.6, "hole_masses_by_direction_mₑ": {"along b": 0.78, "at 2° from a": 1.8, "at 2° from the normal to the ab plane": 19}, "hole_density_of_states_mass_mₑ": 3.5, "effective_density_of_valence_states_at_300_K_per_cm3": 1.6e+20, "valence_top_at": "near k = (0.37, 0, 0.22)", "distance_to_the_next_valence_band_eV": 0.32}, "structure": {"cell": {"a": 6.552, "b": 6.622, "c": 7.82, "beta": 102.62}, "sites": [["Ba", "4i", 0.2177, 0, 0.8233], ["Te", "4i", 0.332, 0, 0.3616], ["F", "4g", 0, 0.2354, 0]], "relaxed_in": "r²SCAN+rVV10", "starting_structure": "a guess, made by putting other elements into another crystal's structure, and relaxing or resizing it with learned potentials"}, "ground_state": {"method": "r²SCAN+rVV10", "program": "dft", "energy_above_hull_meV_per_atom": 30, "magnetic_order": "none"}, "run_times": {"this_property": ["r²SCAN+rVV10 single point with band energies, 2 runs (6 atoms, 50 k-points): 6 s (bands at 1 k-point) and 13 s (bands at 95 k-points) on 4 vCPUs (AMD EPYC).", "r²SCAN+rVV10 single point with band energies, 4 runs (6 atoms, 50 k-points): from 6 s (bands at 274 k-points) to 9 s (bands at 320 k-points) on 16 vCPUs (AMD EPYC), summing to 29 s.", "BoltzTraP2, band interpolation and Boltzmann transport (6 atoms, 3 bands, 589 irreducible k-points): 10 s on 4 vCPUs (Intel Xeon).", "Together these used 9.7 vCPU-minutes."]}}